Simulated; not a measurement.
{"series": "Adsorption of compounds of Al on α-cristobalite SiO₂(101) with 4.9 OCH₃ per nm²", "what_changes": "the ligands", "about": "These values are gathered from the members' own records, and the series may have further members that aren't given here. A pair of members is compared in the methods that have both. The methods disagree on it if two put it in opposite orders, each by more than any stated margin, and it's otherwise too close to tell if one is within that margin. Signs are counted likewise. A percentage is null where the mean size is within the margin. Agreement between methods doesn't show that they're right.", "quantities": [{"quantity": "adsorption energy, in eV", "methods_and_checks": ["Plane-wave PAW DFT, with one adsorbate in a periodic slab's cell. A learned potential proposed the poses, r²SCAN+rVV10 relaxed the best, and the other functionals took its lowest structure, which they relaxed again on metals and left as it was elsewhere, so another form may be lower in them. Each value is for the lowest structure found in which the adsorbate stays whole, counted from the clean slab and the free adsorbate, and is negative for binding. A member that reacted in every start, or in effect in its lowest structure, is missing. Reactions weren't searched for and no barrier was calculated, so a member with no remark on a lower product may be only metastable too. Members can also differ in their cell, as each one's coverage shows, and unlike surfaces in their slab's thickness and in how fully they're ended."], "members": [{"member": "AlCl3", "note": "0.6 per nm²; Al bonded to the surface's O at 1.88 Å; counted from the monomer, though its vapour can be largely dimers; the search also met a lower product of a reaction, at -1.74 eV in r²SCAN+rVV10; its class is unchecked against measurements", "r²SCAN+rVV10": -1.64, "rev-vdW-DF2": -1.38, "RPBE-D3": -1.3, "HSE06-D3": -1.63, "ωB97M-V": -1.7}, {"member": "AlMe2Cl", "note": "0.6 per nm²; Al bonded to the surface's O at 1.97 Å; counted from the monomer, though its vapour can be largely dimers; the search also met a lower product of a reaction, at -3.35 eV in r²SCAN+rVV10; its class is unchecked against measurements; its own record has a doubt", "r²SCAN+rVV10": -1.24, "rev-vdW-DF2": -1.0, "RPBE-D3": -0.94, "HSE06-D3": -1.2, "ωB97M-V": -1.27}, {"member": "AlMe3", "note": "0.6 per nm²; Al bonded to the surface's O at 2.01 Å; counted from the monomer, though its vapour can be largely dimers; the search also met a lower product of a reaction, at -3.28 eV in r²SCAN+rVV10; its class is unchecked against measurements", "r²SCAN+rVV10": -1.06, "rev-vdW-DF2": -0.83, "RPBE-D3": -0.78, "HSE06-D3": -0.99, "ωB97M-V": -1.09}], "agreement": {"margin": 0.05, "all methods": {"on_each_member's_sign": {"agree": 3, "disagree": 0}, "on_each_pair's_order": {"agree": 3, "disagree": 0}}, "rev-vdW-DF2 against r²SCAN+rVV10": {"on_each_member's_sign": {"agree": 3, "disagree": 0}, "on_each_pair's_order": {"agree": 3, "disagree": 0}, "mean_difference": 0.243, "mean_absolute_difference_as_percent_of_the_mean_size": 18.5, "mean_absolute_difference_in_changes_between_members_as_percent_of_their_mean_size": 5.2}, "RPBE-D3 against r²SCAN+rVV10": {"on_each_member's_sign": {"agree": 3, "disagree": 0}, "on_each_pair's_order": {"agree": 3, "disagree": 0}, "mean_difference": 0.307, "mean_absolute_difference_as_percent_of_the_mean_size": 23.4, "mean_absolute_difference_in_changes_between_members_as_percent_of_their_mean_size": 10.3}, "HSE06-D3 against r²SCAN+rVV10": {"on_each_member's_sign": {"agree": 3, "disagree": 0}, "on_each_pair's_order": {"agree": 3, "disagree": 0}, "mean_difference": 0.04, "mean_absolute_difference_as_percent_of_the_mean_size": 3.0, "mean_absolute_difference_in_changes_between_members_as_percent_of_their_mean_size": 10.3}, "ωB97M-V against r²SCAN+rVV10": {"on_each_member's_sign": {"agree": 3, "disagree": 0}, "on_each_pair's_order": {"agree": 3, "disagree": 0}, "mean_difference": -0.04, "mean_absolute_difference_as_percent_of_the_mean_size": 3.0, "mean_absolute_difference_in_changes_between_members_as_percent_of_their_mean_size": 5.2}}}]}